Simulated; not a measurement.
{"formula": "HfSn(BO3)2", "space_group": "R-3", "property": "lattice thermal conductivity", "of": {"temperature_K": 300}, "method": {"name": "harmonic phonons by finite displacements in r²SCAN", "program": "Our DFT code for the forces and phonopy 4.13 for the interpolation, with our own scripts for the force constants and sums", "known_error": "In our tests of r²SCAN, 11 of 136 crystals with a measured structure had an imaginary mode, and in 7 crystals whose lowest mode was at 20i to 73i cm⁻¹, VASP's lay within 9 cm⁻¹ of it."}, "notes": ["Wavevectors q are in the reciprocal axes of the conventional cell.", "The values leave out spin–orbit coupling.", "The remaining notes are on the crystal's structure and ground state.", "The gap in r²SCAN is typically 20 to 30% too narrow, by our tests."], "caution": "Some of these results are doubtful; see the notes after them.", "structure": {"cell": {"a": 5.029, "c": 16.495}, "sites": [["Hf", "3a", 0, 0, 0], ["Sn", "3b", 0, 0, 0.5], ["B", "6c", 0, 0, 0.2599], ["O", "18f", 0.0368, 0.4246, 0.4076]], "relaxed_in": "r²SCAN", "starting_structure": "a guess, made by putting other elements into a structure that a learned potential had relaxed, and scaling its cell"}, "values": {"conductivity_W_per_m_K": null}, "ground_state": {"method": "r²SCAN", "program": "our DFT code", "energy_above_hull_meV_per_atom": 68, "magnetic_order": "none"}, "notes_on_the_results": {"notes": ["No conductivity was calculated, since the Boltzmann equation needs every phonon to be real.", "There are imaginary modes at 1 of the 4 wavevectors that were calculated. The lowest calculated mode is 68i cm⁻¹ at q = (0, 1/2, 1). It has 50% of its kinetic energy on O, 28% on Sn and 18% on Hf. O moves furthest. So the crystal would distort at 0 K, unless zero-point motion prevents it. Heat can make such a structure stable, which harmonic phonons can't show."]}, "run_times": {"this_property": ["Our DFT code, r²SCAN single point, 13 runs (10 atoms, 128 k-points): 10 to 22 s each on 4 vCPUs (AMD EPYC), summing to 3.4 min.", "Our DFT code, r²SCAN single point, 38 runs (20 atoms, 64 k-points): 7 to 14 s each on 16 vCPUs (AMD EPYC), summing to 5.9 min.", "Our DFT code, r²SCAN DFPT permittivity and Born charges with their ground state (10 atoms, 81 k-points, further k-points of its own for the field's response): 12 s on 16 vCPUs (AMD EPYC).", "phonopy, phonon spectrum and thermal properties from given force constants (10 atoms): 4 s on 4 vCPUs (AMD EPYC).", "phonopy, phonon density of states from given force constants (10 atoms): 3 s on 4 vCPUs (AMD EPYC).", "Together these used 1.9 vCPU-hours."]}}